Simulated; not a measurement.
{"formula": "GaSb4F13", "space_group": "I-4", "property": "effective masses", "method": {"name": "r²SCAN without spin–orbit coupling or phonons, as the bare bands' conductivity masses, averaged over each edge's carriers at 300 K", "program": "The DFT code and BoltzTraP2 26.3.1", "known_error": "We have no test on bands as narrow as its holes', whose masses depend strongly on the functional, and whose real carriers often hop as small polarons, while in our tests the electrons' masses of 12 semiconductors were 8% off HSE06's."}, "notes": ["A carrier's mass is the harmonic mean over directions.", "The distance to the next band is the least at one k-point, among the states within 0.1 eV of the edge.", "A density-of-states mass gives the effective density of states at 300 K, and can lie under the conductivity mass where a band isn't parabolic.", "Spin–orbit coupling on its heavy atoms can change the masses markedly.", "Coordinates of k are in the reciprocal axes of the conventional cell.", "The remaining notes are on the crystal's structure and ground state.", "The gap of a halide in r²SCAN is typically 25 to 35% too narrow, by our tests."], "structure": {"cell": {"a": 9.554, "c": 6.341}, "sites": [["Ga", "2a", 0, 0, 0], ["Sb", "8g", 0.0251, 0.2979, 0.4984], ["F", "2c", 0, 0.5, 0.25], ["F", "8g", 0.0689, 0.8508, 0.6674], ["F", "8g", 0.0847, 0.3688, 0.9005], ["F", "8g", 0.0981, 0.7693, 0.2749]], "relaxed_in": "r²SCAN", "starting_structure": "a guess, made by putting other elements into another crystal's structure, and relaxing or resizing it with learned potentials"}, "values": {"electron_mass_mₑ": 1.7, "electron_masses_by_direction_mₑ": {"in the ab plane": 1.5, "along c": 2.3}, "electron_density_of_states_mass_mₑ": 1.9, "effective_density_of_conduction_states_at_300_K_per_cm3": 6.3e+19, "conduction_bottom_at": "zone-boundary point k = (1, 0, 0)", "distance_to_the_next_conduction_band_eV": 0.21, "hole_mass_mₑ": 18, "hole_masses_by_direction_mₑ": {"in the ab plane": 18, "along c": 20}, "hole_density_of_states_mass_mₑ": 9.6, "effective_density_of_valence_states_at_300_K_per_cm3": 7.5e+20, "valence_top_at": "Γ", "distance_to_the_next_valence_band_eV": 0.14}, "ground_state": {"method": "r²SCAN", "program": "dft", "energy_above_hull_meV_per_atom": 99, "magnetic_order": "none"}, "run_times": {"this_property": ["r²SCAN single point with band energies (18 atoms, 32 k-points, bands at 31 k-points): 20 s on 4 vCPUs (AMD EPYC).", "r²SCAN single point with band energies, 4 runs (18 atoms, 32 k-points): from 29 s (bands at 196 k-points) to 47 s (bands at 320 k-points) on 16 vCPUs (AMD EPYC), summing to 2.4 min.", "BoltzTraP2, band interpolation and Boltzmann transport (18 atoms, 6 bands, 425 irreducible k-points): 5 s on 4 vCPUs (AMD EPYC).", "Together these used 39 vCPU-minutes."]}}